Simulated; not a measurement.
{"formula": "Sr2PdF6", "space_group": "Cmce", "property": "Bader charges", "method": {"name": "r²SCAN, with Bader's analysis of the density", "program": "our DFT code", "known_error": "In our tests on over 100 crystals, our DFT code's and VASP's mean charges of an element differed by 0.01 e in the median, and by about 0.3 e at most, in perchlorates, where our DFT code's match a calculation with all the electrons."}, "notes": ["Sites are numbered by element in the order of the structure's list, and are given only where an element's atoms differ by 0.05 e or more.", "A Bader charge is not an oxidation state: in a salt it's usually smaller, and in an alloy it also counts how the atoms share the space.", "Our own script averages the atoms' charges, and gives any maximum of the density on a bond between two like atoms of a non-metal or metalloid to those atoms.", "The remaining notes are on the crystal's structure and ground state.", "In our tests on compounds of Rh, Ir, Pd, Pt or Au with oxygen or a halogen, the gap in r²SCAN was typically 30 to 50% narrower than HSE06's, which may itself be too wide."], "values": {"mean_charges_e": {"Sr": 1.73, "Pd": 1.15, "F": -0.77}, "charges_of_unlike_sites_e": {"F1": -0.85, "F2": -0.73}, "mean_basin_volumes_Å3": {"Sr": 16.4, "Pd": 17.5, "F": 14.8}}, "structure": {"cell": {"a": 16.567, "b": 5.811, "c": 5.806}, "sites": [["Sr", "8d", 0.3362, 0, 0], ["Pd", "4a", 0, 0, 0], ["F", "8e", 0.25, 0.2417, 0.25], ["F", "16g", 0.0861, 0.1673, 0.8322]], "relaxed_in": "r²SCAN", "starting_structure": "a guess, made by putting other elements into another crystal's structure, and relaxing or resizing it with learned potentials"}, "ground_state": {"method": "r²SCAN", "program": "our DFT code", "energy_above_hull_meV_per_atom": 1, "magnetic_order": "none"}, "run_times": {"this_property": ["Our DFT code, r²SCAN single point with Bader charges (18 atoms, 160 k-points): 28 s on 4 vCPUs (AMD EPYC)."]}}